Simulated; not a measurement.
{"formula": "LiPTeO5", "space_group": "P-1", "property": "band gap", "method": {"name": "HSE06, without phonons or spin–orbit coupling, but for the values that name the coupling", "program": "dft", "known_error": "In our tests on crystals other than halides to which it gave 4 to 6 eV, HSE06 missed 14 measured band gaps by 0.4 eV on average, nearly always too narrow, and 28 edges of absorption by as much, either way."}, "notes": ["HSE06's band edges were sought on its k-mesh, at points where the ground state's bands lie at or near their edges, and where its own levels pointed to a narrower gap. So a place that symmetry doesn't fix is usually taken from those bands, and is only rough.", "The change that spin–orbit coupling makes to the gap is from HSE06 made self-consistent with it.", "Coordinates of k are in the reciprocal axes of the conventional cell."], "caution": "The crystal's structure or ground state is in some doubt; see the notes after the results.", "values": {"band_gap_eV": 5.16, "gap_type": "indirect", "valence_top_at": "zone-boundary point k = (0.5, −0.5, 0)", "conduction_bottom_at": "near k = (0.41, −0.28, 0.1)", "least_direct_gap_eV": 5.22, "least_direct_gap_at": "zone-boundary point k = (0.5, −0.5, 0)", "band_gap_with_spin_orbit_eV": 5.1, "least_direct_gap_with_spin_orbit_eV": 5.16}, "structure": {"cell": {"a": 5.225, "b": 6.551, "c": 7.081, "alpha": 101.68, "beta": 108.05, "gamma": 111.32}, "sites": [["Li", "2i", 0.1404, 0.3969, 0.1142], ["P", "2i", 0.2035, 0.3683, 0.6993], ["Te", "2i", 0.4243, 0.9432, 0.7565], ["O", "2i", 0.0094, 0.6322, 0.198], ["O", "2i", 0.0376, 0.2393, 0.4551], ["O", "2i", 0.2266, 0.8944, 0.9436], ["O", "2i", 0.4048, 0.2578, 0.7955], ["O", "2i", 0.4458, 0.6184, 0.7436]], "relaxed_in": "r²SCAN", "starting_structure": "a guess, made by putting other elements into another crystal's structure, and relaxing or resizing it with learned potentials"}, "ground_state": {"method": "r²SCAN", "program": "dft", "energy_above_hull_meV_per_atom": 0, "band_gap_eV": 4.33, "band_gap_with_spin_orbit_eV": 4.27, "magnetic_order": "none"}, "notes_on_the_results": {"notes": ["At their nearest, the two edges' k-points lie 0.25 Å⁻¹ apart.", "The remaining notes are on the crystal's structure and ground state.", "Learned potentials relaxed some other structures of this formula and put them higher, and DFT didn't calculate them, so one may still be lower."]}, "run_times": {"this_property": ["HSE06 single point with band energies, 2 runs (16 atoms): 12 s (24 k-points, bands at 2 k-points) and 15 s (36 k-points, bands at 7 k-points) on 16 vCPUs.", "HSE06+SOC single point with band energies (16 atoms, 24 k-points, bands at 2 k-points): 57 s on 16 vCPUs (AMD EPYC).", "Together these used 22 vCPU-minutes."]}}